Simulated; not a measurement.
{"series": "The (100) films of IrSi (MnP type) with both faces ending in Si that, as cut, lies 1.00 Å above the next layer, of Ir", "what_changes": "the thickness", "about": "These values are gathered from the members' own records, and the series may have further members that aren't given here. A pair of members is compared in the methods that have both. The methods disagree on it if two put it in opposite orders, each by more than any stated margin, and it's otherwise too close to tell if one is within that margin. Signs are counted likewise. A percentage is null where the mean size is within the margin. Agreement between methods doesn't show that they're right.", "quantities": [{"quantity": "the ballistic conductance per area along [010], in 1/(fΩ m²)", "methods_and_checks": ["Plane-wave DFT in VASP, for perfect, free-standing cuts through the crystal, relaxed in r²SCAN in their shortest repeat, and scaled to each other method's lattice. PBEsol+SOC has spin–orbit coupling. Sizes are nominal. The ballistic conductance counts the open channels at 300 K, and isn't a resistivity. It hasn't been checked against measurements."], "members": [{"member": "0.55 nm, of Ir4Si4", "note": "In PBEsol+SOC the conductance changes by over half within 0.1 eV of the chemical potential, so a small error in the levels would move it much.", "r²SCAN": 0.49, "PBEsol": 0.479, "RPBE": 0.465, "PBEsol+SOC": 0.455}, {"member": "0.83 nm, of Ir6Si6", "r²SCAN": 0.528, "PBEsol": 0.539, "RPBE": 0.521, "PBEsol+SOC": 0.433}, {"member": "1.11 nm, of Ir8Si8", "r²SCAN": 0.594, "PBEsol": 0.624, "RPBE": 0.593, "PBEsol+SOC": 0.561}, {"member": "1.94 nm, of Ir14Si14", "r²SCAN": 0.612, "PBEsol": 0.631, "RPBE": 0.606, "PBEsol+SOC": 0.603}], "agreement": {"margin": 0.02, "all methods": {"on_each_member's_sign": {"agree": 4, "disagree": 0}, "on_each_pair's_order": {"agree": 4, "disagree": 1, "too_close_to_tell": 1}}, "PBEsol against r²SCAN": {"on_each_member's_sign": {"agree": 4, "disagree": 0}, "on_each_pair's_order": {"agree": 5, "disagree": 0, "too_close_to_tell": 1}, "mean_difference": 0.0123, "mean_absolute_difference_as_percent_of_the_mean_size": 3.2, "mean_absolute_difference_in_changes_between_members_as_percent_of_their_mean_size": 30.3}, "RPBE against r²SCAN": {"on_each_member's_sign": {"agree": 4, "disagree": 0}, "on_each_pair's_order": {"agree": 5, "disagree": 0, "too_close_to_tell": 1}, "mean_difference": -0.00975, "mean_absolute_difference_as_percent_of_the_mean_size": 1.8, "mean_absolute_difference_in_changes_between_members_as_percent_of_their_mean_size": 16.9}, "PBEsol+SOC against r²SCAN": {"on_each_member's_sign": {"agree": 4, "disagree": 0}, "on_each_pair's_order": {"agree": 4, "disagree": 1, "too_close_to_tell": 1}, "mean_difference": -0.043, "mean_absolute_difference_as_percent_of_the_mean_size": 7.7, "mean_absolute_difference_in_changes_between_members_as_percent_of_their_mean_size": 60.2}}}, {"quantity": "the ballistic conductance per area along [001], in 1/(fΩ m²)", "methods_and_checks": ["Plane-wave DFT in VASP, for perfect, free-standing cuts through the crystal, relaxed in r²SCAN in their shortest repeat, and scaled to each other method's lattice. PBEsol+SOC has spin–orbit coupling. Sizes are nominal. The ballistic conductance counts the open channels at 300 K, and isn't a resistivity. It hasn't been checked against measurements."], "members": [{"member": "0.55 nm, of Ir4Si4", "note": "In PBEsol+SOC the conductance changes by over half within 0.1 eV of the chemical potential, so a small error in the levels would move it much.", "r²SCAN": 0.434, "PBEsol": 0.409, "RPBE": 0.415, "PBEsol+SOC": 0.466}, {"member": "0.83 nm, of Ir6Si6", "r²SCAN": 0.557, "PBEsol": 0.611, "RPBE": 0.559, "PBEsol+SOC": 0.588}, {"member": "1.11 nm, of Ir8Si8", "r²SCAN": 0.493, "PBEsol": 0.539, "RPBE": 0.504, "PBEsol+SOC": 0.484}, {"member": "1.94 nm, of Ir14Si14", "r²SCAN": 0.367, "PBEsol": 0.396, "RPBE": 0.37, "PBEsol+SOC": 0.372}], "agreement": {"margin": 0.01, "all methods": {"on_each_member's_sign": {"agree": 4, "disagree": 0}, "on_each_pair's_order": {"agree": 6, "disagree": 0}}, "PBEsol against r²SCAN": {"on_each_member's_sign": {"agree": 4, "disagree": 0}, "on_each_pair's_order": {"agree": 6, "disagree": 0}, "mean_difference": 0.026, "mean_absolute_difference_as_percent_of_the_mean_size": 8.3, "mean_absolute_difference_in_changes_between_members_as_percent_of_their_mean_size": 40.4}, "RPBE against r²SCAN": {"on_each_member's_sign": {"agree": 4, "disagree": 0}, "on_each_pair's_order": {"agree": 6, "disagree": 0}, "mean_difference": -0.00075, "mean_absolute_difference_as_percent_of_the_mean_size": 1.9, "mean_absolute_difference_in_changes_between_members_as_percent_of_their_mean_size": 14.5}, "PBEsol+SOC against r²SCAN": {"on_each_member's_sign": {"agree": 4, "disagree": 0}, "on_each_pair's_order": {"agree": 6, "disagree": 0}, "mean_difference": 0.0147, "mean_absolute_difference_as_percent_of_the_mean_size": 4.2, "mean_absolute_difference_in_changes_between_members_as_percent_of_their_mean_size": 23.7}}}, {"quantity": "the excess energy over the bulk and any surplus element, for the nominal surface, as a mean of both faces, in J/m²", "methods_and_checks": ["Plane-wave DFT in VASP, for perfect, free-standing cuts through the crystal, relaxed in r²SCAN in their shortest repeat, and scaled to each other method's lattice. PBEsol+SOC has spin–orbit coupling. Sizes are nominal. The ballistic conductance counts the open channels at 300 K, and isn't a resistivity. It hasn't been checked against measurements."], "members": [{"member": "0.55 nm, of Ir4Si4", "note": "In PBEsol+SOC the conductance changes by over half within 0.1 eV of the chemical potential, so a small error in the levels would move it much.", "r²SCAN": 2.73, "PBEsol": 2.84, "RPBE": 2.28}, {"member": "0.83 nm, of Ir6Si6", "r²SCAN": 2.76, "PBEsol": 2.85, "RPBE": 2.31}, {"member": "1.11 nm, of Ir8Si8", "r²SCAN": 2.76, "PBEsol": 2.86, "RPBE": 2.32}, {"member": "1.94 nm, of Ir14Si14", "r²SCAN": 2.74, "PBEsol": 2.85, "RPBE": 2.3}], "agreement": {"margin": 0.03, "all methods": {"on_each_member's_sign": {"agree": 4, "disagree": 0}, "on_each_pair's_order": {"agree": 0, "disagree": 0, "too_close_to_tell": 6}}, "PBEsol against r²SCAN": {"on_each_member's_sign": {"agree": 4, "disagree": 0}, "on_each_pair's_order": {"agree": 0, "disagree": 0, "too_close_to_tell": 6}, "mean_difference": 0.103, "mean_absolute_difference_as_percent_of_the_mean_size": 3.7, "mean_absolute_difference_in_changes_between_members_as_percent_of_their_mean_size": null}, "RPBE against r²SCAN": {"on_each_member's_sign": {"agree": 4, "disagree": 0}, "on_each_pair's_order": {"agree": 0, "disagree": 0, "too_close_to_tell": 6}, "mean_difference": -0.445, "mean_absolute_difference_as_percent_of_the_mean_size": 16.2, "mean_absolute_difference_in_changes_between_members_as_percent_of_their_mean_size": null}}}]}